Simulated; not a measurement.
{"series": "Ordered monolayers: R–NH₂ → RNH₂*; bare monoclinic WO₃(001); 1.84 molecules per nm²", "what_changes": "the tail", "about": "These values are gathered from the members' own records, and the series may have further members that aren't given here. A pair of members is compared in the methods that have both. The methods disagree on it if two put it in opposite orders, each by more than any stated margin, and it's otherwise too close to tell if one is within that margin. Signs are counted likewise. A percentage is null where the mean size is within the margin. Agreement between methods doesn't show that they're right.", "quantities": [{"quantity": "the energy of the equation, per molecule, in eV", "methods_and_checks": ["Plane-wave PAW DFT in VASP 6.6.1, at 0 K with no vibrations. rev-vdW-DF2 relaxed the structures, and r²SCAN+rVV10, optB88-vdW and BEEF-vdW are single points on those. These calculations missed our marks against measured monolayers, as their changes of work function are off by 69 to 87%, mostly too negative, and their energies are unchecked. A second, harder search of 55 random layers found a packing over 0.1 eV lower for 3 of them, by up to 0.3 eV (16%). It moved their changes of work function, which depend strongly on the packing, by about 0.14 eV (12%) on average, and by up to 1.6 eV."], "members": [{"member": "R = butyl", "rev-vdW-DF2": -1.79, "r²SCAN+rVV10": -1.92, "optB88-vdW": -1.98, "BEEF-vdW": -1.29}, {"member": "R = phenyl", "rev-vdW-DF2": -1.51, "r²SCAN+rVV10": -1.62, "optB88-vdW": -1.71, "BEEF-vdW": -1.04}, {"member": "R = octyl", "rev-vdW-DF2": -2.1, "r²SCAN+rVV10": -2.23, "optB88-vdW": -2.44, "BEEF-vdW": -1.57}, {"member": "R = 1H,1H,2H,2H-perfluorodecyl", "rev-vdW-DF2": -2.26, "r²SCAN+rVV10": -2.53, "optB88-vdW": -2.8, "BEEF-vdW": -1.87}, {"member": "R = dodecyl", "rev-vdW-DF2": -2.37, "r²SCAN+rVV10": -2.5, "optB88-vdW": -2.83, "BEEF-vdW": -1.81}, {"member": "R = octadecyl", "rev-vdW-DF2": -2.84, "r²SCAN+rVV10": -2.96, "optB88-vdW": -3.5, "BEEF-vdW": -2.17}], "agreement": {"margin": 0.1, "all methods": {"on_each_member's_sign": {"agree": 6, "disagree": 0}, "on_each_pair's_order": {"agree": 14, "disagree": 0, "too_close_to_tell": 1}}, "r²SCAN+rVV10 against rev-vdW-DF2": {"on_each_member's_sign": {"agree": 6, "disagree": 0}, "on_each_pair's_order": {"agree": 14, "disagree": 0, "too_close_to_tell": 1}, "mean_difference": -0.148, "mean_absolute_difference_as_percent_of_the_mean_size": 6.9, "mean_absolute_difference_in_changes_between_members_as_percent_of_their_mean_size": 9.7}, "optB88-vdW against rev-vdW-DF2": {"on_each_member's_sign": {"agree": 6, "disagree": 0}, "on_each_pair's_order": {"agree": 14, "disagree": 0, "too_close_to_tell": 1}, "mean_difference": -0.398, "mean_absolute_difference_as_percent_of_the_mean_size": 18.6, "mean_absolute_difference_in_changes_between_members_as_percent_of_their_mean_size": 40.8}, "BEEF-vdW against rev-vdW-DF2": {"on_each_member's_sign": {"agree": 6, "disagree": 0}, "on_each_pair's_order": {"agree": 14, "disagree": 0, "too_close_to_tell": 1}, "mean_difference": 0.52, "mean_absolute_difference_as_percent_of_the_mean_size": 24.2, "mean_absolute_difference_in_changes_between_members_as_percent_of_their_mean_size": 19.9}}}, {"quantity": "the change of work function, in eV", "methods_and_checks": ["Plane-wave PAW DFT in VASP 6.6.1, at 0 K with no vibrations. rev-vdW-DF2 relaxed the structures, and r²SCAN+rVV10, optB88-vdW and BEEF-vdW are single points on those. These calculations missed our marks against measured monolayers, as their changes of work function are off by 69 to 87%, mostly too negative, and their energies are unchecked. A second, harder search of 55 random layers found a packing over 0.1 eV lower for 3 of them, by up to 0.3 eV (16%). It moved their changes of work function, which depend strongly on the packing, by about 0.14 eV (12%) on average, and by up to 1.6 eV."], "members": [{"member": "R = butyl", "rev-vdW-DF2": -1.33, "r²SCAN+rVV10": -1.34, "optB88-vdW": -1.33, "BEEF-vdW": -1.31}, {"member": "R = phenyl", "rev-vdW-DF2": -1.06, "r²SCAN+rVV10": -1.05, "optB88-vdW": -1.07, "BEEF-vdW": -1.05}, {"member": "R = octyl", "rev-vdW-DF2": -1.27, "r²SCAN+rVV10": -1.28, "optB88-vdW": -1.27, "BEEF-vdW": -1.25}, {"member": "R = 1H,1H,2H,2H-perfluorodecyl", "rev-vdW-DF2": -0.51, "r²SCAN+rVV10": -0.51, "optB88-vdW": -0.51, "BEEF-vdW": -0.5}, {"member": "R = dodecyl", "rev-vdW-DF2": -1.28, "r²SCAN+rVV10": -1.28, "optB88-vdW": -1.28, "BEEF-vdW": -1.26}, {"member": "R = octadecyl", "rev-vdW-DF2": -1.29, "r²SCAN+rVV10": -1.29, "optB88-vdW": -1.28, "BEEF-vdW": -1.27}], "agreement": {"margin": 0.3, "all methods": {"on_each_member's_sign": {"agree": 6, "disagree": 0}, "on_each_pair's_order": {"agree": 5, "disagree": 0, "too_close_to_tell": 10}}, "r²SCAN+rVV10 against rev-vdW-DF2": {"on_each_member's_sign": {"agree": 6, "disagree": 0}, "on_each_pair's_order": {"agree": 5, "disagree": 0, "too_close_to_tell": 10}, "mean_difference": -0.00167, "mean_absolute_difference_as_percent_of_the_mean_size": 0.4, "mean_absolute_difference_in_changes_between_members_as_percent_of_their_mean_size": 2.7}, "optB88-vdW against rev-vdW-DF2": {"on_each_member's_sign": {"agree": 6, "disagree": 0}, "on_each_pair's_order": {"agree": 5, "disagree": 0, "too_close_to_tell": 10}, "mean_difference": 0.0, "mean_absolute_difference_as_percent_of_the_mean_size": 0.3, "mean_absolute_difference_in_changes_between_members_as_percent_of_their_mean_size": 2.1}, "BEEF-vdW against rev-vdW-DF2": {"on_each_member's_sign": {"agree": 6, "disagree": 0}, "on_each_pair's_order": {"agree": 5, "disagree": 0, "too_close_to_tell": 10}, "mean_difference": 0.0167, "mean_absolute_difference_as_percent_of_the_mean_size": 1.5, "mean_absolute_difference_in_changes_between_members_as_percent_of_their_mean_size": 1.7}}}]}